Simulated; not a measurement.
{"formula": "LaTiSbO6", "space_group": "Pna2_1", "property": "effective masses", "method": {"name": "r²SCAN without spin–orbit coupling or phonons, as the bare bands' conductivity masses, averaged over each edge's carriers at 300 K", "program": "The DFT code and BoltzTraP2 26.3.1", "known_error": "We have no test on bands as narrow as its holes', whose masses depend strongly on the functional, and whose real carriers often hop as small polarons, while in our tests the electrons' masses of 12 semiconductors were 8% off HSE06's."}, "notes": ["A carrier's mass is the harmonic mean over directions.", "The distance to the next band is the least at one k-point, among the states within 0.1 eV of the edge.", "Coordinates of k are in the reciprocal axes of the conventional cell.", "The remaining notes are on the crystal's structure and ground state.", "In a wide-gap oxide of Ti, V, Nb, Ta, Mo or W, the gap in r²SCAN is typically 0 to 15% below the measured edge of absorption, by our tests."], "values": {"electron_mass_mₑ": 1.5, "electron_masses_by_direction_mₑ": {"along c": 1.3, "along b": 1.5, "along a": 1.9}, "electron_density_of_states_mass_mₑ": 2.3, "effective_density_of_conduction_states_at_300_K_per_cm3": 9e+19, "conduction_bottom_at": "near k = (0, 0.4, 0)", "distance_to_the_next_conduction_band_eV": 0.0, "hole_mass_mₑ": 5.2, "hole_masses_by_direction_mₑ": {"along a": 3.6, "along c": 5.0, "along b": 11}, "hole_density_of_states_mass_mₑ": 6.5, "effective_density_of_valence_states_at_300_K_per_cm3": 4.2e+20, "valence_top_at": "Γ", "distance_to_the_next_valence_band_eV": 0.0}, "structure": {"cell": {"a": 10.937, "b": 5.492, "c": 7.552}, "sites": [["La", "4a", 0.0407, 0.0414, 0], ["Ti", "4a", 0.1458, 0.545, 0.2525], ["Sb", "4a", 0.1419, 0.5415, 0.7452], ["O", "4a", 0.0201, 0.2811, 0.2829], ["O", "4a", 0.0282, 0.2649, 0.7136], ["O", "4a", 0.1267, 0.6473, 0.4971], ["O", "4a", 0.1441, 0.4566, 0.0011], ["O", "4a", 0.2052, 0.8704, 0.1978], ["O", "4a", 0.2168, 0.8627, 0.8033]], "relaxed_in": "r²SCAN", "starting_structure": "a guess, made by putting other elements into another crystal's structure, and relaxing or resizing it with learned potentials"}, "ground_state": {"method": "r²SCAN", "program": "dft", "energy_above_hull_meV_per_atom": 0, "magnetic_order": "none"}, "run_times": {"this_property": ["r²SCAN single point with band energies, 6 runs (36 atoms, 24 k-points): from 18 s (bands at 30 k-points) to 5.1 min (bands at 320 k-points) on 16 vCPUs, summing to 12 min.", "r²SCAN single point with band energies (36 atoms, 24 k-points, bands at 2 k-points): 65 s on 4 vCPUs (Intel Xeon).", "BoltzTraP2, band interpolation and Boltzmann transport (36 atoms, 16 bands, 546 irreducible k-points): 14 s on 4 vCPUs (AMD EPYC).", "Together these used 3.2 vCPU-hours."]}}